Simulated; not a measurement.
{"material": "Pca2₁ HfO₂(110) on P2₁/c As₂Se₃(010)", "family": "junctions of semiconductors and insulators", "design": {"substrate": "As2Se3", "film": "HfO2 Pca2_1", "fit": 1}, "method": "One abrupt interface between two stoichiometric slabs in vacuum, at 0 K, with the film strained to the substrate. Indices are on the axes of each space group's standard setting. Each crystal was relaxed beforehand in r²SCAN+rVV10 in VASP. The learned potential PET-MAD ranked its faces and endings, and with D3 chose the arrangement, and but for magnetic metals and some other magnets set the film's thinning and inner displacements and each slab's far face, which DFT holds as they are. r²SCAN+rVV10 in our DFT code (PAW, 480 eV, dipole correction) relaxed up to 6 Å on each side of the interface, and the same atoms of each slab alone, for up to three pairs of endings. The values are those of the pair with the highest work of separation less the cost of its two cuts, which is the potential's less what the bare slabs gain in DFT. Band edges are those of the unstrained bulk crystals in HSE06, plus any spin–orbit shift from r²SCAN in VASP, lined up by the atoms' potentials in each slab's middle, and followed to the interface along any field there.", "check_against_measurements": {"summary": "The valence offsets were compared with published measurements on 103 pairs, whatever face was measured, and the conduction offsets on 40, many of them derived from measured gaps. They were 0.91 and 0.93 eV off (root mean square). Half of the valence offsets were within 0.38 eV, but 19 missed by over 1 eV, and the worst by 3.9 eV. Sorted afterwards, those with a face that is said to be made neutral by a partly filled plane, or with a warning of a field, did no better than predicting no change, and those with a gap of over 6 eV were about 1.2 eV off. The work and the dipole are unchecked. About a fifth of the library was added after this comparison: most of its magnets, ordered alloys and semimetals, every crystal of over 24 atoms, and those with Pr, Nd or a noble gas.", "properties": {"valence offset": {"bar": "missed, with a mean error in a change of 0.92 eV, against a bar of 0.35 and 1.76 for predicting no change", "least_change_taken_as_resolved": "0.95 eV"}, "conduction offset": {"bar": "missed, with a mean error in a change of 0.70 eV, against a bar of 0.35 and 1.42 for predicting no change", "least_change_taken_as_resolved": "0.95 eV"}}}, "warnings": ["Nothing tests how far the two crystals would react in time, or whether this interface could be grown. Other faces, endings or oxygen contents can give very different values."], "substrate": {"formula": "As2Se3", "space_group": "P2_1/c", "lattice_lengths_A": [4.306, 9.982, 12.828], "face": "(010)", "cells_in_the_ending": 1, "outer_planes_before_relaxing": "Se₂, As₂Se at 1.0 Å, As₂Se at 2.2 Å, Se₂ at 3.0 Å", "on_the_relaxed_bare_face": "each element's outermost atom lies at a depth of 0.0 Å for Se and 0.8 Å for As", "hse06_gap_eV": 1.96, "r2scan_rvv10_gap_without_spin_orbit_coupling_eV": 1.47, "spin_orbit_coupling_included": true, "bare_ionisation_energy_eV": 5.66, "bare_electron_affinity_eV": 3.69}, "film": {"formula": "HfO2", "space_group": "Pca2_1", "lattice_lengths_A": [5.223, 5.015, 5.037], "face": "(110)", "cells_in_the_ending": 1, "outer_planes_before_relaxing": "O, Hf₂O at 0.6 Å, O₂ at 0.9 Å, HfO₃ at 2.4 Å", "on_the_relaxed_bare_face": "each element's outermost atom lies at a depth of 0.0 Å for O and 0.8 Å for Hf", "note": "The lattice lengths are the unstrained crystal's, and the bare levels the strained film's.", "hse06_gap_eV": 6.04, "r2scan_rvv10_gap_without_spin_orbit_coupling_eV": 4.95, "spin_orbit_coupling_included": true, "bare_ionisation_energy_eV": 7.2, "bare_electron_affinity_eV": 1.16}, "fit": "3 cells of HfO₂(110) on 2 of As₂Se₃(010), with [1-11] along [100], in 104.4 Å² and 280 atoms; the film is strained by −2.0% and −2.6% in the plane and +1.9% along its normal", "values": {"valence_offset_eV": -1.49, "conduction_offset_eV": 2.59, "work_of_separation_J_per_m2": 0.46, "shortest_distance_across_A": 2.62, "interface_dipole_eV": 0.05, "alignment": "straddling (type I), with the lower conduction edge in As₂Se₃ and the higher valence edge in As₂Se₃"}, "standard_errors": {"work_of_separation_J_per_m2": 0.03, "valence_offset_eV": 0.1, "conduction_offset_eV": 0.1, "interface_dipole_eV": 0.01, "shortest_distance_across_A": 0.02}, "definitions": {"valence_offset_eV": "The film's valence edge less the substrate's.", "conduction_offset_eV": "The film's conduction edge less the substrate's.", "work_of_separation_J_per_m2": "The energy to part the interface into two relaxed slabs, with the film still strained.", "shortest_distance_across_A": "The shortest distance between an atom of the substrate and one of the film.", "interface_dipole_eV": "How far joining raises the film's levels against the substrate's, from where a common vacuum level puts them.", "standard_errors": "Rough allowances for tied endings, a field in a slab, charge in r²SCAN's bands or a semimetal's gap on the k-mesh. They aren't statistical, and leave out the method's own error."}, "search": ["the learned potential PET-MAD, with D3's dispersion, relaxed 32 placings of 2 pairs of endings, and has a work of separation of 0.46 J/m² for this one", "As₂Se₃ ends, before relaxing and in one cell of its face, in Se₂, As₂Se at 1.0 Å, As₂Se at 2.2 Å, Se₂ at 3.0 Å", "HfO₂ ends, before relaxing and in one cell of its face, in O, Hf₂O at 0.6 Å, O₂ at 0.9 Å, HfO₃ at 2.4 Å"], "other_endings": ["in the same DFT with HfO₂ ending in HfO₃, Hf at 0.4 Å, O at 0.9 Å, O at 1.3 Å, which ranks 0.02 J/m² behind: valence offset −1.28 eV, conduction offset +2.80 eV, dipole +0.08 eV and work of separation 0.52 J/m², with a bare ionisation energy of 7.02 eV for HfO₂ and O–Se nearest across (its joined cell's furthest atom, of As, moved 0.64 Å)", "another pair of endings ties with the first, in this ranking or in the potential's alone, so its values could have come first"], "bonding": "shortest distance across 2.62 Å (O–As, the film's atom first); contacts within 1.17 times their covalent radii and 0.7 Å of both atoms' shortest: Hf–Se 3.8 per nm² at 2.93–3.43 Å", "structure": {"cell_A": [[8.613, 0.0, 0.0], [-0.109, 12.122, 0.0], [0.0, 0.0, 57.6]], "symbols": "Se Se As As Se Se As As Se Se Se Se As As Se Se As As Se Se Se Se As As Se Se As As Se Se Se Se As As Se Se As As Se Se Se Se As As Se Se As As Se Se Se Se As As Se Se As As Se Se Se Se As As Se Se As As Se Se Se Se As As Se Se As As Se Se Se Se As As Se Se As As Se Se Se Se As As Se Se As As Se Se O Hf Hf O O O O O O Hf Hf O O Hf Hf O O O O O O Hf Hf O O Hf Hf O O O O O O Hf Hf O O Hf Hf O O O O O O Hf Hf O O Hf Hf O O O O O O Hf Hf O O Hf Hf O O O O O O Hf Hf O O Hf Hf O O O O O O Hf Hf O O Hf Hf O O O O O O Hf Hf O O Hf Hf O O O O O O Hf Hf O O Hf Hf O O O O O O Hf Hf O O Hf Hf O O O O O O Hf Hf O O Hf Hf O O O O O O Hf Hf O O Hf Hf O O O O O O Hf Hf O O Hf Hf O O O O O O Hf Hf O O Hf Hf O O O O O O Hf Hf O", "substrate_atoms": 100, "positions_from_the_learned_potential_A": [[2.31, 10.37, 7.19], [2.38, 4.96, 7.35], [3.85, 12.05, 8.04], [3.94, 3.3, 8.19], [0.33, 7.64, 8.24], [2.53, 1.57, 9.18], [1.75, 9.35, 9.28], [1.75, 6.02, 9.4], [0.17, 11.0, 10.1], [0.22, 4.33, 10.28], [4.12, 7.92, 12.18], [4.18, 1.18, 12.46], [2.62, 6.2, 13.03], [2.61, 2.86, 13.24], [1.81, 10.65, 13.29], [4.01, 4.59, 14.25], [0.4, 8.92, 14.3], [0.52, 0.13, 14.52], [1.97, 7.25, 15.08], [2.02, 1.86, 15.36], [2.17, 10.26, 17.17], [2.23, 4.88, 17.45], [3.68, 11.99, 18.02], [3.8, 3.2, 18.24], [0.18, 7.53, 18.28], [2.39, 1.47, 19.24], [1.59, 9.26, 19.29], [1.58, 5.93, 19.51], [0.02, 10.94, 20.07], [0.07, 4.2, 20.35], [4.12, 7.92, 22.16], [4.18, 1.18, 22.45], [2.62, 6.2, 23.01], [2.61, 2.86, 23.23], [1.81, 10.65, 23.27], [4.01, 4.59, 24.23], [0.4, 8.92, 24.28], [0.52, 0.13, 24.5], [1.97, 7.25, 25.06], [2.02, 1.86, 25.35], [2.29, 10.22, 27.37], [2.39, 5.02, 27.53], [3.81, 12.0, 28.04], [3.92, 3.26, 28.16], [0.31, 7.57, 28.58], [2.47, 1.52, 29.09], [1.68, 9.35, 29.57], [1.76, 5.92, 29.65], [0.18, 11.14, 30.18], [0.35, 4.0, 30.21], [6.62, 10.37, 7.19], [6.69, 4.96, 7.35], [8.16, 12.05, 8.04], [8.25, 3.3, 8.19], [4.64, 7.64, 8.24], [6.84, 1.57, 9.18], [6.05, 9.35, 9.28], [6.05, 6.02, 9.4], [4.48, 11.0, 10.1], [4.52, 4.33, 10.28], [8.43, 7.92, 12.18], [8.48, 1.18, 12.46], [6.92, 6.2, 13.03], [6.91, 2.86, 13.24], [6.11, 10.65, 13.29], [8.32, 4.59, 14.25], [4.71, 8.92, 14.3], [4.82, 0.13, 14.52], [6.28, 7.25, 15.08], [6.33, 1.86, 15.36], [6.48, 10.26, 17.17], [6.53, 4.88, 17.45], [7.99, 11.99, 18.02], [8.1, 3.2, 18.24], [4.49, 7.53, 18.28], [6.7, 1.47, 19.24], [5.9, 9.26, 19.29], [5.89, 5.93, 19.51], [4.33, 10.94, 20.07], [4.38, 4.2, 20.35], [8.43, 7.92, 22.16], [8.48, 1.18, 22.45], [6.92, 6.2, 23.01], [6.91, 2.86, 23.23], [6.11, 10.65, 23.27], [8.32, 4.59, 24.23], [4.71, 8.92, 24.28], [4.82, 0.13, 24.5], [6.28, 7.25, 25.06], [6.33, 1.86, 25.35], [6.66, 10.2, 27.33], [6.67, 4.92, 27.35], [8.13, 12.01, 28.04], [8.19, 3.19, 28.05], [4.66, 7.52, 28.53], [6.81, 1.51, 29.18], [6.08, 9.26, 29.46], [6.17, 5.83, 29.53], [4.45, 10.93, 30.13], [4.69, 4.08, 30.3], [7.36, 1.52, 50.41], [5.63, 2.23, 49.58], [0.04, 0.35, 49.43], [3.45, 2.43, 49.52], [5.2, 0.33, 49.28], [4.91, 4.37, 49.45], [7.47, 11.65, 47.91], [6.43, 2.51, 47.84], [0.34, 1.59, 47.82], [2.52, 1.55, 47.82], [5.34, 11.65, 47.5], [4.25, 1.12, 46.92], [4.54, 3.95, 46.63], [8.41, 0.44, 46.0], [5.57, 2.42, 45.86], [6.33, 0.39, 45.73], [2.36, 2.44, 45.69], [7.67, 2.48, 45.66], [4.59, 1.62, 44.2], [3.42, 4.72, 44.17], [5.92, 3.68, 44.11], [5.14, 11.76, 43.97], [2.46, 1.61, 43.83], [6.96, 11.31, 43.28], [7.3, 2.03, 42.89], [5.38, 2.57, 42.33], [8.36, 0.47, 42.2], [3.32, 2.49, 42.05], [5.14, 0.5, 42.0], [4.67, 4.58, 41.97], [7.26, 11.81, 40.51], [6.19, 2.78, 40.48], [0.08, 1.74, 40.43], [2.24, 1.74, 40.28], [5.12, 11.79, 40.15], [4.06, 1.29, 39.59], [4.3, 4.13, 39.21], [8.16, 0.63, 38.65], [5.35, 2.58, 38.51], [6.09, 0.55, 38.37], [2.13, 2.6, 38.31], [7.44, 2.65, 38.28], [4.36, 1.78, 36.83], [0.36, 0.82, 36.79], [5.69, 3.85, 36.75], [4.91, 11.92, 36.61], [2.2, 1.77, 36.48], [6.71, 11.46, 35.85], [7.08, 2.16, 35.56], [5.18, 2.72, 34.96], [8.08, 0.67, 34.67], [3.08, 2.68, 34.68], [4.84, 0.64, 34.64], [4.45, 4.72, 34.59], [6.96, 11.97, 33.06], [6.02, 2.82, 33.18], [8.58, 1.85, 33.0], [2.02, 1.98, 33.05], [4.72, 11.92, 32.86], [3.6, 1.24, 32.13], [1.58, 5.56, 50.41], [8.46, 6.27, 49.58], [2.87, 4.39, 49.43], [6.29, 6.47, 49.52], [8.03, 4.37, 49.28], [7.74, 8.41, 49.45], [1.8, 3.57, 47.91], [0.66, 6.56, 47.84], [3.18, 5.63, 47.82], [5.35, 5.59, 47.82], [8.29, 3.57, 47.5], [7.09, 5.16, 46.92], [7.37, 7.99, 46.63], [2.63, 4.48, 46.0], [8.4, 6.46, 45.86], [0.55, 4.43, 45.73], [5.2, 6.48, 45.69], [1.89, 6.52, 45.66], [7.43, 5.66, 44.2], [6.26, 8.76, 44.17], [0.14, 7.72, 44.11], [8.08, 3.68, 43.97], [5.3, 5.65, 43.83], [1.29, 3.23, 43.28], [1.53, 6.07, 42.89], [8.22, 6.61, 42.33], [2.58, 4.51, 42.2], [6.15, 6.53, 42.05], [7.97, 4.54, 42.0], [7.5, 8.62, 41.97], [1.59, 3.72, 40.51], [0.42, 6.82, 40.48], [2.91, 5.78, 40.43], [5.07, 5.79, 40.28], [8.07, 3.71, 40.15], [6.9, 5.33, 39.59], [7.13, 8.17, 39.21], [2.38, 4.67, 38.65], [8.19, 6.62, 38.51], [0.31, 4.59, 38.37], [4.97, 6.64, 38.31], [1.66, 6.69, 38.28], [7.19, 5.82, 36.83], [3.19, 4.87, 36.79], [8.52, 7.89, 36.75], [7.85, 3.84, 36.62], [5.03, 5.82, 36.48], [1.04, 3.38, 35.87], [1.29, 6.2, 35.57], [8.01, 6.77, 34.96], [2.3, 4.7, 34.71], [5.91, 6.73, 34.68], [7.68, 4.68, 34.64], [7.29, 8.78, 34.55], [1.32, 3.88, 33.09], [0.24, 6.81, 33.18], [2.78, 5.89, 33.03], [4.82, 6.01, 33.08], [7.69, 3.83, 32.87], [6.43, 5.31, 32.15], [4.42, 9.6, 50.41], [2.69, 10.31, 49.58], [5.71, 8.43, 49.43], [0.51, 10.51, 49.52], [2.26, 8.41, 49.28], [2.07, 0.33, 49.45], [4.63, 7.61, 47.91], [3.49, 10.6, 47.84], [6.01, 9.67, 47.82], [8.19, 9.63, 47.82], [2.51, 7.61, 47.5], [1.31, 9.2, 46.92], [1.59, 12.03, 46.63], [5.46, 8.52, 46.0], [2.62, 10.5, 45.86], [3.38, 8.48, 45.73], [8.03, 10.52, 45.69], [4.72, 10.56, 45.66], [1.65, 9.7, 44.2], [0.59, 0.68, 44.17], [2.98, 11.76, 44.11], [2.3, 7.72, 43.97], [8.13, 9.69, 43.83], [4.13, 7.27, 43.28], [4.36, 10.11, 42.89], [2.44, 10.65, 42.33], [5.42, 8.56, 42.2], [0.37, 10.57, 42.05], [2.2, 8.58, 42.0], [1.83, 0.54, 41.97], [4.42, 7.77, 40.51], [3.25, 10.86, 40.48], [5.75, 9.82, 40.43], [7.91, 9.83, 40.28], [2.29, 7.75, 40.15], [1.12, 9.37, 39.59], [1.46, 0.09, 39.21], [5.21, 8.71, 38.65], [2.41, 10.66, 38.51], [3.15, 8.63, 38.37], [7.8, 10.68, 38.31], [4.49, 10.73, 38.28], [1.42, 9.87, 36.82], [6.03, 8.91, 36.78], [2.75, 11.92, 36.75], [2.07, 7.87, 36.63], [7.86, 9.86, 36.47], [3.87, 7.42, 35.85], [4.13, 10.24, 35.55], [2.23, 10.82, 34.97], [5.15, 8.76, 34.67], [0.14, 10.76, 34.63], [1.88, 8.72, 34.65], [1.62, 0.69, 34.57], [4.14, 7.92, 33.02], [3.08, 10.88, 33.19], [5.65, 9.91, 32.97], [7.68, 10.07, 33.01], [1.91, 7.83, 32.92], [0.66, 9.22, 32.08]], "relaxed_positions_A": [[2.31, 10.37, 7.19], [2.38, 4.96, 7.35], [3.85, 12.05, 8.04], [3.94, 3.3, 8.19], [0.33, 7.64, 8.24], [2.53, 1.57, 9.18], [1.75, 9.35, 9.28], [1.75, 6.02, 9.4], [0.17, 11.0, 10.1], [0.22, 4.33, 10.28], [4.12, 7.92, 12.18], [4.18, 1.18, 12.46], [2.62, 6.2, 13.03], [2.61, 2.86, 13.24], [1.81, 10.65, 13.29], [4.01, 4.59, 14.25], [0.4, 8.92, 14.3], [0.52, 0.13, 14.52], [1.97, 7.25, 15.08], [2.02, 1.86, 15.36], [2.17, 10.26, 17.17], [2.23, 4.88, 17.45], [3.68, 11.99, 18.02], [3.8, 3.2, 18.24], [0.18, 7.53, 18.28], [2.39, 1.47, 19.24], [1.59, 9.26, 19.29], [1.58, 5.93, 19.51], [0.02, 10.94, 20.07], [0.07, 4.2, 20.35], [4.12, 7.92, 22.16], [4.18, 1.18, 22.45], [2.62, 6.2, 23.01], [2.61, 2.86, 23.23], [1.81, 10.65, 23.27], [4.01, 4.59, 24.23], [0.4, 8.92, 24.28], [0.52, 0.13, 24.5], [1.97, 7.25, 25.06], [2.02, 1.86, 25.35], [2.28, 10.18, 27.37], [2.4, 5.01, 27.53], [3.79, 11.97, 28.03], [3.93, 3.24, 28.15], [0.3, 7.56, 28.54], [2.49, 1.5, 29.08], [1.65, 9.33, 29.59], [1.73, 5.91, 29.65], [0.16, 11.14, 30.17], [0.34, 3.98, 30.21], [6.62, 10.37, 7.19], [6.69, 4.96, 7.35], [8.16, 12.05, 8.04], [8.25, 3.3, 8.19], [4.64, 7.64, 8.24], [6.84, 1.57, 9.18], [6.05, 9.35, 9.28], [6.05, 6.02, 9.4], [4.48, 11.0, 10.1], [4.52, 4.33, 10.28], [8.43, 7.92, 12.18], [8.48, 1.18, 12.46], [6.92, 6.2, 13.03], [6.91, 2.86, 13.24], [6.11, 10.65, 13.29], [8.32, 4.59, 14.25], [4.71, 8.92, 14.3], [4.82, 0.13, 14.52], [6.28, 7.25, 15.08], [6.33, 1.86, 15.36], [6.48, 10.26, 17.17], [6.53, 4.88, 17.45], [7.99, 11.99, 18.02], [8.1, 3.2, 18.24], [4.49, 7.53, 18.28], [6.7, 1.47, 19.24], [5.9, 9.26, 19.29], [5.89, 5.93, 19.51], [4.33, 10.94, 20.07], [4.38, 4.2, 20.35], [8.43, 7.92, 22.16], [8.48, 1.18, 22.45], [6.92, 6.2, 23.01], [6.91, 2.86, 23.23], [6.11, 10.65, 23.27], [8.32, 4.59, 24.23], [4.71, 8.92, 24.28], [4.82, 0.13, 24.5], [6.28, 7.25, 25.06], [6.33, 1.86, 25.35], [6.66, 10.16, 27.33], [6.68, 4.9, 27.37], [8.12, 11.99, 28.02], [8.19, 3.18, 28.04], [4.66, 7.51, 28.57], [6.81, 1.5, 29.17], [6.06, 9.25, 29.49], [6.18, 5.78, 29.56], [4.42, 10.92, 30.13], [4.68, 4.03, 30.3], [7.37, 1.53, 50.4], [5.64, 2.23, 49.57], [0.04, 0.36, 49.42], [3.46, 2.44, 49.51], [5.21, 0.34, 49.28], [4.91, 4.38, 49.45], [7.47, 11.66, 47.91], [6.44, 2.52, 47.83], [0.35, 1.59, 47.81], [2.52, 1.55, 47.81], [5.35, 11.65, 47.49], [4.26, 1.12, 46.91], [4.54, 3.95, 46.62], [8.41, 0.44, 45.99], [5.57, 2.42, 45.85], [6.33, 0.4, 45.72], [2.37, 2.44, 45.68], [7.67, 2.49, 45.65], [4.6, 1.63, 44.19], [3.43, 4.72, 44.16], [5.92, 3.68, 44.1], [5.14, 11.77, 43.96], [2.47, 1.61, 43.82], [6.97, 11.31, 43.27], [7.31, 2.03, 42.88], [5.39, 2.57, 42.32], [8.37, 0.48, 42.19], [3.32, 2.49, 42.05], [5.15, 0.5, 41.99], [4.67, 4.59, 41.96], [7.26, 11.81, 40.51], [6.2, 2.79, 40.48], [0.08, 1.74, 40.42], [2.25, 1.75, 40.28], [5.13, 11.79, 40.14], [4.07, 1.29, 39.58], [4.3, 4.14, 39.2], [8.16, 0.64, 38.64], [5.36, 2.58, 38.5], [6.09, 0.55, 38.36], [2.14, 2.6, 38.3], [7.44, 2.65, 38.27], [4.36, 1.79, 36.83], [0.36, 0.8, 36.78], [5.69, 3.86, 36.74], [4.92, 11.92, 36.61], [2.21, 1.77, 36.48], [6.7, 11.45, 35.84], [7.07, 2.15, 35.57], [5.18, 2.73, 34.96], [8.09, 0.68, 34.68], [3.09, 2.68, 34.68], [4.83, 0.65, 34.65], [4.45, 4.73, 34.58], [6.96, 11.97, 33.06], [6.04, 2.81, 33.18], [8.58, 1.87, 33.01], [2.01, 1.99, 33.06], [4.73, 11.93, 32.87], [3.6, 1.24, 32.14], [1.59, 5.57, 50.4], [8.47, 6.27, 49.57], [2.88, 4.4, 49.42], [6.29, 6.48, 49.51], [8.04, 4.38, 49.28], [7.75, 8.42, 49.45], [1.8, 3.58, 47.91], [0.66, 6.56, 47.83], [3.18, 5.63, 47.81], [5.36, 5.6, 47.81], [8.29, 3.57, 47.49], [7.09, 5.16, 46.91], [7.38, 7.99, 46.62], [2.63, 4.49, 45.99], [8.41, 6.46, 45.85], [0.55, 4.44, 45.72], [5.2, 6.48, 45.68], [1.89, 6.53, 45.65], [7.43, 5.67, 44.19], [6.26, 8.76, 44.16], [0.15, 7.72, 44.1], [8.09, 3.69, 43.96], [5.3, 5.65, 43.82], [1.3, 3.23, 43.27], [1.53, 6.07, 42.88], [8.22, 6.61, 42.32], [2.59, 4.52, 42.19], [6.16, 6.53, 42.05], [7.98, 4.54, 41.99], [7.51, 8.63, 41.96], [1.59, 3.73, 40.51], [0.42, 6.83, 40.48], [2.92, 5.78, 40.42], [5.08, 5.79, 40.28], [8.07, 3.71, 40.14], [6.9, 5.34, 39.58], [7.14, 8.18, 39.2], [2.38, 4.68, 38.64], [8.19, 6.62, 38.5], [0.32, 4.6, 38.36], [4.97, 6.64, 38.3], [1.66, 6.69, 38.27], [7.19, 5.83, 36.82], [3.19, 4.86, 36.79], [8.53, 7.9, 36.74], [7.85, 3.84, 36.62], [5.04, 5.82, 36.48], [1.03, 3.37, 35.86], [1.28, 6.19, 35.58], [8.01, 6.78, 34.96], [2.31, 4.71, 34.72], [5.92, 6.74, 34.67], [7.66, 4.69, 34.64], [7.3, 8.78, 34.55], [1.32, 3.89, 33.09], [0.26, 6.8, 33.19], [2.78, 5.9, 33.04], [4.82, 6.03, 33.08], [7.7, 3.83, 32.88], [6.41, 5.31, 32.13], [4.42, 9.61, 50.4], [2.69, 10.31, 49.57], [5.71, 8.44, 49.42], [0.52, 10.52, 49.51], [2.26, 8.42, 49.28], [2.08, 0.34, 49.45], [4.64, 7.62, 47.91], [3.5, 10.6, 47.83], [6.02, 9.68, 47.81], [8.19, 9.64, 47.81], [2.51, 7.61, 47.49], [1.32, 9.2, 46.91], [1.6, 12.03, 46.62], [5.47, 8.53, 45.99], [2.63, 10.5, 45.85], [3.39, 8.48, 45.72], [8.04, 10.52, 45.68], [4.73, 10.57, 45.65], [1.65, 9.71, 44.19], [0.59, 0.68, 44.16], [2.98, 11.76, 44.1], [2.31, 7.73, 43.96], [8.14, 9.69, 43.82], [4.13, 7.27, 43.27], [4.37, 10.12, 42.88], [2.45, 10.66, 42.32], [5.42, 8.56, 42.19], [0.38, 10.57, 42.05], [2.2, 8.58, 41.99], [1.84, 0.55, 41.96], [4.43, 7.77, 40.51], [3.26, 10.87, 40.48], [5.75, 9.83, 40.42], [7.91, 9.83, 40.28], [2.29, 7.75, 40.14], [1.12, 9.38, 39.58], [1.47, 0.1, 39.2], [5.22, 8.72, 38.64], [2.42, 10.66, 38.5], [3.15, 8.64, 38.36], [7.81, 10.69, 38.3], [4.5, 10.73, 38.27], [1.42, 9.87, 36.82], [6.03, 8.9, 36.77], [2.75, 11.93, 36.74], [2.08, 7.88, 36.62], [7.88, 9.86, 36.47], [3.86, 7.41, 35.82], [4.12, 10.23, 35.57], [2.23, 10.83, 34.96], [5.15, 8.77, 34.68], [0.15, 10.77, 34.63], [1.86, 8.72, 34.65], [1.62, 0.69, 34.57], [4.14, 7.93, 33.02], [3.1, 10.87, 33.2], [5.65, 9.92, 32.97], [7.68, 10.07, 33.02], [1.93, 7.84, 32.92], [0.66, 9.21, 32.07]], "largest_force_eV_per_A": 0.071}, "notes_on_the_results": {"warnings": ["In the slab of HfO₂, the elements' potentials have shifted from the bulk's by amounts that differ by 0.29 eV, and their mean places its edges."]}, "run_times": ["structure search with the learned potential PET-MAD and D3 (280 atoms): 696 s on 16 vCPUs (AMD EPYC).", "r²SCAN+rVV10 potentials and edges of a bulk crystal in our DFT code, 2 runs (12 to 20 atoms): 7 to 10 s each on 16 vCPUs (AMD EPYC, Intel Xeon).", "HSE06 band edges of a bulk crystal in our DFT code, 2 runs (12 to 20 atoms): 11 to 35 s each on 16 vCPUs (AMD EPYC).", "r²SCAN+rVV10 relaxation of a slab in our DFT code, 5 runs (100 to 280 atoms): 173 to 3,252 s each on 16 vCPUs (AMD EPYC, Intel Xeon).", "r²SCAN+rVV10 single point of a slab in our DFT code, 2 runs (280 atoms): 488 to 614 s each on 60 vCPUs (Intel Xeon).", "r²SCAN+rVV10 single point of a slab in our DFT code, 3 runs (100 to 180 atoms): 161 to 395 s each on 16 vCPUs (AMD EPYC, Intel Xeon)."]}